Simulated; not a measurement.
{"series": "The clean faces of VSi2 in P6_222 (180)", "what_changes": "the face and its ending", "about": "These values are gathered from the members' own records, and the series may have further members that aren't given here. A pair of members is compared in the methods that have both. The methods disagree on it if two put it in opposite orders, each by more than any stated margin, and it's otherwise too close to tell if one is within that margin. Signs are counted likewise. A percentage is null where the mean size is within the margin. Agreement between methods doesn't show that they're right.", "quantities": [{"quantity": "the surface energy, in J/m²", "methods_and_checks": ["Plane-wave PAW DFT, with no Hubbard U or spin–orbit coupling. rev-vdW-DF2 made the structures, and the other functionals are single points on those. Each energy had a search for lower electronic states, and is extrapolated to no smearing. optB88-vdW is close kin to rev-vdW-DF2, so their agreement shows little, and RPBE has no dispersion, which leaves layered and molecular crystals strained or unbound. Each slab is at least 12 Å thick, with the same ending on both sides and its middle held, and was shaken and relaxed in the face's smallest cell, so no larger reconstruction was searched. optB88-vdW and RPBE have spin on a slab only where rev-vdW-DF2 found a moment. Only up to nine faces with the smallest cells were tried, and none whose two sides can't be alike. Surface energies are at the middle of the range of chemical potentials, whose limits are where the film lies beside its neighbours among the solids that were calculated, by each functional's static energies. The indices are those of a cell with sides of 4.561, 4.561 and 6.356 Å. These surface energies and work functions haven't been checked against measurements."], "members": [{"member": "(11-21), ending 3, whose outer planes as cut, with their depths in Å, are VSi2 0.0; VSi2 0.4; VSi 0.7; Si 0.8", "rev-vdW-DF2": 2.15, "r²SCAN+rVV10": 2.3, "optB88-vdW": 1.96, "RPBE": 1.76}, {"member": "(10-12), ending 6, whose outer planes as cut, with their depths in Å, are Si2 0.0; Si 0.4; VSi 0.8; V 1.2", "rev-vdW-DF2": 2.16, "r²SCAN+rVV10": 2.35, "optB88-vdW": 1.98, "RPBE": 1.81}, {"member": "(10-10), ending 6, whose outer planes as cut, with their depths in Å, are Si2 0.0; Si 0.6; V2 1.3; Si 2.0", "rev-vdW-DF2": 2.19, "r²SCAN+rVV10": 2.37, "optB88-vdW": 2.03, "RPBE": 1.86}, {"member": "(11-20), ending 2, whose outer planes as cut, with their depths in Å, are V2Si2 0.0; Si2 0.1; VSi2 1.2; V2Si4 2.3", "rev-vdW-DF2": 2.25, "r²SCAN+rVV10": 2.41, "optB88-vdW": 2.06, "RPBE": 1.86}, {"member": "(10-11), ending 1, whose outer planes as cut, with their depths in Å, are Si 0.0; Si2 0.6; Si 1.2; VSi 1.7", "rev-vdW-DF2": 2.26, "r²SCAN+rVV10": 2.51, "optB88-vdW": 2.1, "RPBE": 1.92}, {"member": "(10-11), ending 2, whose outer planes as cut, with their depths in Å, are Si2 0.0; Si 0.6; VSi 1.1; V 1.7", "rev-vdW-DF2": 2.26, "r²SCAN+rVV10": 2.5, "optB88-vdW": 2.08, "RPBE": 1.92}, {"member": "(10-12), ending 5, whose outer planes as cut, with their depths in Å, are Si 0.0; Si2 0.4; Si 0.9; Si 1.2", "rev-vdW-DF2": 2.27, "r²SCAN+rVV10": 2.48, "optB88-vdW": 2.1, "RPBE": 1.93}, {"member": "(10-13), ending 6, whose outer planes as cut, with their depths in Å, are Si 0.0; Si2 0.3; V 0.6; Si2 0.9", "rev-vdW-DF2": 2.31, "r²SCAN+rVV10": 2.51, "optB88-vdW": 2.13, "RPBE": 1.93}, {"member": "(11-22), ending 3, whose outer planes as cut, with their depths in Å, are VSi2 0.0; VSi2 0.3; VSi 0.6; Si 0.7", "rev-vdW-DF2": 2.35, "r²SCAN+rVV10": 2.53, "optB88-vdW": 2.15, "RPBE": 1.97}, {"member": "(0001), whose outer planes as cut, with their depths in Å, are VSi2 0.0; VSi2 2.1; VSi2 4.2; VSi2 6.4", "rev-vdW-DF2": 2.36, "r²SCAN+rVV10": 2.36, "optB88-vdW": 2.18, "RPBE": 1.9}, {"member": "(10-10), ending 3, whose outer planes as cut, with their depths in Å, are Si 0.0; Si2 0.6; V 1.3; Si2 1.9", "rev-vdW-DF2": 2.39, "r²SCAN+rVV10": 2.63, "optB88-vdW": 2.27, "RPBE": 2.06}, {"member": "(11-20), ending 1, whose outer planes as cut, with their depths in Å, are VSi2 0.0; V2Si2 1.1; Si2 1.2; VSi2 2.3", "rev-vdW-DF2": 2.4, "r²SCAN+rVV10": 2.56, "optB88-vdW": 2.19, "RPBE": 2.01}, {"member": "(11-22), ending 1, whose outer planes as cut, with their depths in Å, are VSi2 0.0; VSi2 0.3; VSi 1.5; Si 1.6", "rev-vdW-DF2": 2.4, "r²SCAN+rVV10": 2.56, "optB88-vdW": 2.18, "RPBE": 1.99}, {"member": "(10-10), ending 4, whose outer planes as cut, with their depths in Å, are Si2 0.0; V 0.6; Si2 1.3; Si 1.9", "rev-vdW-DF2": 2.42, "r²SCAN+rVV10": 2.64, "optB88-vdW": 2.24, "RPBE": 2.07}, {"member": "(10-11), ending 6, whose outer planes as cut, with their depths in Å, are VSi 0.0; Si 0.5; Si2 1.1; Si 1.7", "rev-vdW-DF2": 2.42, "r²SCAN+rVV10": 2.6, "optB88-vdW": 2.24, "RPBE": 2.04}, {"member": "(10-11), ending 3, whose outer planes as cut, with their depths in Å, are Si 0.0; VSi 0.5; V 1.1; VSi 1.7", "rev-vdW-DF2": 2.44, "r²SCAN+rVV10": 2.61, "optB88-vdW": 2.19, "RPBE": 2.03}, {"member": "(10-13), ending 3, whose outer planes as cut, with their depths in Å, are Si2 0.0; Si 0.3; V2 0.6; Si 1.0", "rev-vdW-DF2": 2.44, "r²SCAN+rVV10": 2.63, "optB88-vdW": 2.24, "RPBE": 2.06}, {"member": "(20-21), ending 1, whose outer planes as cut, with their depths in Å, are VSi2 0.0; Si 0.6; VSi 0.7; VSi2 1.3", "rev-vdW-DF2": 2.45, "r²SCAN+rVV10": 2.62, "optB88-vdW": 2.24, "RPBE": 2.06}, {"member": "(20-21), ending 2, whose outer planes as cut, with their depths in Å, are VSi2 0.0; V 0.6; Si2 0.7; Si 1.2", "rev-vdW-DF2": 2.5, "r²SCAN+rVV10": 2.68, "optB88-vdW": 2.29, "RPBE": 2.11}, {"member": "(10-13), ending 1, whose outer planes as cut, with their depths in Å, are Si2 0.0; V 0.3; Si2 0.6; Si 0.9", "rev-vdW-DF2": 2.51, "r²SCAN+rVV10": 2.7, "optB88-vdW": 2.32, "RPBE": 2.12}, {"member": "(11-22), ending 2, whose outer planes as cut, with their depths in Å, are VSi2 0.0; Si 1.2; VSi 1.3; VSi2 1.6", "rev-vdW-DF2": 2.53, "r²SCAN+rVV10": 2.7, "optB88-vdW": 2.31, "RPBE": 2.12}, {"member": "(20-21), ending 3, whose outer planes as cut, with their depths in Å, are VSi2 0.0; VSi2 0.6; Si 1.2; VSi 1.3", "rev-vdW-DF2": 2.56, "r²SCAN+rVV10": 2.71, "optB88-vdW": 2.35, "RPBE": 2.16}, {"member": "(10-12), ending 4, whose outer planes as cut, with their depths in Å, are VSi 0.0; Si 0.4; Si2 0.8; Si 1.3", "rev-vdW-DF2": 2.66, "r²SCAN+rVV10": 2.87, "optB88-vdW": 2.46, "RPBE": 2.27}, {"member": "(10-13), ending 2, whose outer planes as cut, with their depths in Å, are V 0.0; Si2 0.3; Si 0.6; V2 0.9", "rev-vdW-DF2": 2.67, "r²SCAN+rVV10": 2.84, "optB88-vdW": 2.43, "RPBE": 2.27}, {"member": "(10-10), ending 5, whose outer planes as cut, with their depths in Å, are V 0.0; Si2 0.6; Si 1.3; V2 2.0", "rev-vdW-DF2": 2.73, "r²SCAN+rVV10": 2.86, "optB88-vdW": 2.47, "RPBE": 2.32}, {"member": "(11-21), ending 1, whose outer planes as cut, with their depths in Å, are VSi2 0.0; Si 0.3; VSi 0.4; VSi2 1.8", "rev-vdW-DF2": 2.74, "r²SCAN+rVV10": 2.92, "optB88-vdW": 2.52, "RPBE": 2.33}, {"member": "(11-21), ending 2, whose outer planes as cut, with their depths in Å, are VSi2 0.0; Si 1.4; VSi 1.5; VSi2 1.8", "rev-vdW-DF2": 2.74, "r²SCAN+rVV10": 2.89, "optB88-vdW": 2.52, "RPBE": 2.33}, {"member": "(10-12), ending 1, whose outer planes as cut, with their depths in Å, are Si 0.0; VSi 0.4; V 0.8; VSi 1.2", "rev-vdW-DF2": 2.81, "r²SCAN+rVV10": 2.98, "optB88-vdW": 2.57, "RPBE": 2.39}, {"member": "(10-10), ending 1, whose outer planes as cut, with their depths in Å, are Si 0.0; V2 0.7; Si 1.4; Si2 2.0", "rev-vdW-DF2": 2.83, "r²SCAN+rVV10": 2.95, "optB88-vdW": 2.58, "RPBE": 2.39}, {"member": "(10-13), ending 4, whose outer planes as cut, with their depths in Å, are Si 0.0; V2 0.3; Si 0.7; Si2 1.0", "rev-vdW-DF2": 2.87, "r²SCAN+rVV10": 3.06, "optB88-vdW": 2.64, "RPBE": 2.45}, {"member": "(10-11), ending 4, whose outer planes as cut, with their depths in Å, are VSi 0.0; V 0.6; VSi 1.1; Si 1.7", "rev-vdW-DF2": 2.88, "r²SCAN+rVV10": 3.0, "optB88-vdW": 2.6, "RPBE": 2.44}, {"member": "(10-13), ending 5, whose outer planes as cut, with their depths in Å, are V2 0.0; Si 0.3; Si2 0.6; V 0.9", "rev-vdW-DF2": 2.91, "r²SCAN+rVV10": 3.04, "optB88-vdW": 2.66, "RPBE": 2.47}, {"member": "(10-12), ending 3, whose outer planes as cut, with their depths in Å, are V 0.0; VSi 0.4; Si 0.8; Si2 1.2", "rev-vdW-DF2": 2.94, "r²SCAN+rVV10": 3.11, "optB88-vdW": 2.69, "RPBE": 2.53}, {"member": "(10-11), ending 5, whose outer planes as cut, with their depths in Å, are V 0.0; VSi 0.6; Si 1.1; Si2 1.7", "rev-vdW-DF2": 3.02, "r²SCAN+rVV10": 3.09, "optB88-vdW": 2.77, "RPBE": 2.58}, {"member": "(10-12), ending 2, whose outer planes as cut, with their depths in Å, are VSi 0.0; V 0.4; VSi 0.8; Si 1.2", "rev-vdW-DF2": 3.09, "r²SCAN+rVV10": 3.2, "optB88-vdW": 2.82, "RPBE": 2.64}, {"member": "(10-10), ending 2, whose outer planes as cut, with their depths in Å, are V2 0.0; Si 0.7; Si2 1.3; V 2.0", "rev-vdW-DF2": 3.38, "r²SCAN+rVV10": 3.45, "optB88-vdW": 3.09, "RPBE": 2.9}], "agreement": {"margin": 0.03, "all methods": {"on_each_member's_sign": {"agree": 36, "disagree": 0}, "on_each_pair's_order": {"agree": 553, "disagree": 6, "too_close_to_tell": 71}}, "r²SCAN+rVV10 against rev-vdW-DF2": {"on_each_member's_sign": {"agree": 36, "disagree": 0}, "on_each_pair's_order": {"agree": 561, "disagree": 5, "too_close_to_tell": 64}, "mean_difference": 0.165, "mean_absolute_difference_as_percent_of_the_mean_size": 6.4, "mean_absolute_difference_in_changes_between_members_as_percent_of_their_mean_size": 15.9}, "optB88-vdW against rev-vdW-DF2": {"on_each_member's_sign": {"agree": 36, "disagree": 0}, "on_each_pair's_order": {"agree": 570, "disagree": 1, "too_close_to_tell": 59}, "mean_difference": -0.212, "mean_absolute_difference_as_percent_of_the_mean_size": 8.3, "mean_absolute_difference_in_changes_between_members_as_percent_of_their_mean_size": 12.9}, "RPBE against rev-vdW-DF2": {"on_each_member's_sign": {"agree": 36, "disagree": 0}, "on_each_pair's_order": {"agree": 575, "disagree": 0, "too_close_to_tell": 55}, "mean_difference": -0.397, "mean_absolute_difference_as_percent_of_the_mean_size": 15.5, "mean_absolute_difference_in_changes_between_members_as_percent_of_their_mean_size": 12.6}}}]}